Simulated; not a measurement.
{"subject": "Diffusion of the Ru vacancy along the Σ7 (321)[-111] symmetric tilt boundary of RuAl (CsCl type)", "series": ["Vacancies, alone or with a guest, diffusing along the Σ7 (321)[-111] symmetric tilt boundary of RuAl (CsCl type), in which the moving element changes", "Diffusion of the Ru vacancy along grain boundaries of RuAl (CsCl type), in which the boundary changes"], "method": "Plane-wave PAW r²SCAN, at a cutoff of 450 eV, with no spin–orbit coupling, zero-point energy, tunnelling or entropy. The periodic cell has 180 sites and one defect, 9.4 Å from its images. Its size is fixed, as are the atoms at its second boundary, 12.2 Å away. The perfect crystal's cell has 128 sites, and meshes that are about as dense. A learned potential proposed the defect's forms and the hops between them, some of several atoms at once, within about 4.5 Å of the boundary. An optimiser of ours then relaxed on r²SCAN's forces the forms that might be lowest, and the forms and saddles of the lowest routes, aiming at 0.03 eV/Å, on 4 k-points and with a Gaussian smearing of 0.25 eV. Those runs had no spin. Each relaxed hop was traced from end to end, in steps that move no atom by more than about 1 Å, so a short one may have no points but its ends and its top. No frequencies were calculated. Each energy is a single point on 23 k-points, with a search for lower electronic states, extrapolated from a smearing of 0.15 eV. There the program solves a few k-points and interpolates to the rest, and the search's trials take a coarser mesh. The other methods are such single points on r²SCAN's deciding structures, on 23 k-points, scaled to their own volume of RuAl: PBEsol (360 eV, lengths × 0.9975) and RPBE (360 eV, lengths × 1.0131). Lengths, charges and moments are r²SCAN's. A route is a chain of hops that carries the defect on without end, at least partly along the named direction, and its migration barrier is its highest point over that defect's lowest form. Either element could hop into the vacancy, making antisites near it (up to three in the search's starts), so the defect is any such group that lacks one Ru atom, and it travels whole. Routes that need a second vacancy are left out. The clean boundary has the crystal's composition, and a strongly bound defect may mean that a real one doesn't. Each migration barrier counts from the lowest state in its own cell, so where the boundary binds the mover it can have a higher one than the crystal and still carry more.", "known_errors": "In random cases without a gap, a second search, twice as hard and on another potential, changed the easiest direction's value by 0.03 eV on average (2% of the mean value), and by over 0.1 eV in 4 of 32, and the other direction's by 0.02 eV on average (1% of the mean value), and by over 0.1 eV in 3 of 32. In tests, mostly of metals' grain boundaries, a new search in a cell of about twice the area changed the easiest direction's value by 0.15 eV on average (8% of the mean value), and by over 0.1 eV in 7 of 12, and the other direction's by 0.13 eV on average (6% of the mean value), and by over 0.1 eV in 3 of 11. One ordered boundary or interface at 0 K isn't a real one, which is more disordered and has many routes. ", "lab_check": "Too few measurements could be compared to pass or fail our migration barriers in conducting compounds. The mean error of r²SCAN was 1.56 eV for 3 loosely measured activation energies of guests in films of TiN (205% of their size, with all of ours too high). Such measurements disagree widely, and a film may have open gaps between its grains.", "clean_boundary": {"method": "r²SCAN", "crystal": "CsCl type", "sigma": 7, "disorientation_deg": 38.21, "energy_J_m2": 1.542, "excess_volume_A": 0.24, "work_of_separation_J_m2": 3.82, "roomiest_hole_radius_A": 1.94, "roomiest_hole_radius_in_the_bulk_A": 1.67, "repeat_in_coincidence_cells": 1, "found_by": "A search of 764 trials on interatomic potentials, ranked by the learned PET-MAD, varied the grains' slide, the boundary's number of atoms and its repeat, at the crystal's composition. r²SCAN relaxed the lowest candidates, and this is the lowest of those that ended soundly, or the simplest that ties with it."}, "in_the_perfect_crystal": [{"defect": "the Ru vacancy", "searched": {"PET-MAD": {"starts": 131, "forms": 74, "paths": 24}, "r²SCAN": {"forms": 8, "paths": 1}}, "forms": [{"form": "A", "emptiest_Ru_site_before_it_was_emptied": {"neighbours_A": {"Al": [2.58, 2.58, 2.58, 2.58, 2.58, 2.58, 2.58, 2.58], "Ru": [2.98, 2.98, 2.98, 2.98, 2.98, 2.98]}, "next_atom_beyond_those_A": 4.22, "Voronoi_volume_A3": 13.3}, "nearest_atom_to_that_site_now_A": 2.6, "over_the_lowest_form_eV": {"r²SCAN": 0.0}}, {"form": "B", "antisites": ["Al on Ru, 4.2 Å from the empty site", "Ru on Al, 2.6 Å from the empty site"], "element_of_the_empty_site": "Ru", "emptiest_Ru_site_before_it_was_emptied": {"neighbours_A": {"Al": [2.58, 2.58, 2.58, 2.58, 2.58, 2.58, 2.58, 2.58], "Ru": [2.98, 2.98, 2.98, 2.98, 2.98, 2.98]}, "next_atom_beyond_those_A": 4.22, "Voronoi_volume_A3": 13.3}, "nearest_atom_to_that_site_now_A": 2.35, "over_the_lowest_form_eV": {"r²SCAN": 1.75}}, {"form": "C", "antisites": ["Al on Ru, 3.0 Å from the empty site", "Ru on Al, 4.9 Å from the empty site"], "element_of_the_empty_site": "Ru", "emptiest_Ru_site_before_it_was_emptied": {"neighbours_A": {"Al": [2.58, 2.58, 2.58, 2.58, 2.58, 2.58, 2.58, 2.58], "Ru": [2.98, 2.98, 2.98, 2.98, 2.98, 2.98]}, "next_atom_beyond_those_A": 4.22, "Voronoi_volume_A3": 13.3}, "nearest_atom_to_that_site_now_A": 2.6, "over_the_lowest_form_eV": {"r²SCAN": 1.79}}, {"form": "D", "antisites": ["Al on Ru, 3.0 Å from the empty site", "Ru on Al, 2.6 Å from the empty site"], "element_of_the_empty_site": "Ru", "emptiest_Ru_site_before_it_was_emptied": {"neighbours_A": {"Al": [2.58, 2.58, 2.58, 2.58, 2.58, 2.58, 2.58, 2.58], "Ru": [2.98, 2.98, 2.98, 2.98, 2.98, 2.98]}, "next_atom_beyond_those_A": 4.22, "Voronoi_volume_A3": 13.3}, "nearest_atom_to_that_site_now_A": 2.43, "over_the_lowest_form_eV": {"r²SCAN": 1.82}}, {"form": "E", "antisites": ["Al on Ru, 3.0 Å from the empty site", "Ru on Al, 2.6 Å from the empty site"], "element_of_the_empty_site": "Ru", "emptiest_Ru_site_before_it_was_emptied": {"neighbours_A": {"Al": [2.58, 2.58, 2.58, 2.58, 2.58, 2.58, 2.58, 2.58], "Ru": [2.98, 2.98, 2.98, 2.98, 2.98, 2.98]}, "next_atom_beyond_those_A": 4.22, "Voronoi_volume_A3": 13.3}, "nearest_atom_to_that_site_now_A": 2.35, "over_the_lowest_form_eV": {"r²SCAN": 1.84}}, {"form": "F", "antisites": ["Al on Ru, 5.2 Å from the empty site", "Ru on Al, 4.9 Å from the empty site"], "element_of_the_empty_site": "Ru", "emptiest_Ru_site_before_it_was_emptied": {"neighbours_A": {"Al": [2.58, 2.58, 2.58, 2.58, 2.58, 2.58, 2.58, 2.58], "Ru": [2.98, 2.98, 2.98, 2.98, 2.98, 2.98]}, "next_atom_beyond_those_A": 4.22, "Voronoi_volume_A3": 13.3}, "nearest_atom_to_that_site_now_A": 2.41, "over_the_lowest_form_eV": {"r²SCAN": 1.91}}, {"form": "G", "antisites": ["Al on Ru, 5.2 Å from the empty site", "Ru on Al, 2.6 Å from the empty site"], "element_of_the_empty_site": "Ru", "emptiest_Ru_site_before_it_was_emptied": {"neighbours_A": {"Al": [2.58, 2.58, 2.58, 2.58, 2.58, 2.58, 2.58, 2.58], "Ru": [2.98, 2.98, 2.98, 2.98, 2.98, 2.98]}, "next_atom_beyond_those_A": 4.22, "Voronoi_volume_A3": 13.3}, "nearest_atom_to_that_site_now_A": 2.3, "over_the_lowest_form_eV": {"r²SCAN": 1.95}}, {"form": "H", "antisites": ["Al on Ru, 5.2 Å from the empty site", "Ru on Al, 2.6 Å from the empty site"], "element_of_the_empty_site": "Ru", "emptiest_Ru_site_before_it_was_emptied": {"neighbours_A": {"Al": [2.58, 2.58, 2.58, 2.58, 2.58, 2.58, 2.58, 2.58], "Ru": [2.98, 2.98, 2.98, 2.98, 2.98, 2.98]}, "next_atom_beyond_those_A": 4.22, "Voronoi_volume_A3": 13.3}, "nearest_atom_to_that_site_now_A": 2.32, "over_the_lowest_form_eV": {"r²SCAN": 2.03}}], "main_hops": [{"hop": 1, "between_forms": ["A", "A"], "atoms_that_move_A": [["Ru", 2.97]], "Ru_at_the_top": {"neighbours_A": {"Al": [2.38, 2.38, 2.38, 2.38]}, "next_atom_beyond_those_A": 3.29, "Voronoi_volume_A3": 17.7, "Bader_charge_e": -1.57}, "top_over_its_two_ends_eV": {"r²SCAN": [2.11, 2.11]}, "top_over_the_lowest_form_eV": {"r²SCAN": 2.11}}], "lowest_route_in_any_direction": {"hops_in_a_repeat": 1, "repeat_A": 2.98, "highest_hop": 1, "migration_barrier_eV": {"r²SCAN": 2.11, "PBEsol": 2.19, "RPBE": 1.96}}}], "at_the_boundary": [{"defect": "the Ru vacancy", "searched": {"PET-MAD": {"starts": 800, "forms": 262, "paths": 474}, "r²SCAN": {"forms": 8, "paths": 3, "further_tops_looked_at": 3}}, "forms": [{"form": "A", "emptiest_Ru_site_before_it_was_emptied": {"height_A": 0.02, "neighbours_A": {"Al": [2.48, 2.53, 2.55, 2.55, 2.55, 2.58, 2.62], "Ru": [2.59, 2.78, 2.9, 2.95, 2.97]}, "next_atom_beyond_those_A": 3.74, "Voronoi_volume_A3": 13.1}, "nearest_atom_to_that_site_now_A": 2.29, "over_the_lowest_form_eV": {"r²SCAN": 0.0}}, {"form": "B", "emptiest_Ru_site_before_it_was_emptied": {"height_A": 2.07, "neighbours_A": {"Al": [2.44, 2.55, 2.58, 2.62, 2.62, 2.62, 2.62, 3.24], "Ru": [2.59, 2.78, 2.89, 3.03, 3.15]}, "next_atom_beyond_those_A": 3.6, "Voronoi_volume_A3": 13.6}, "nearest_atom_to_that_site_now_A": 2.21, "over_the_lowest_form_eV": {"r²SCAN": 0.29}}, {"form": "C", "emptiest_Ru_site_before_it_was_emptied": {"height_A": 2.22, "neighbours_A": {"Al": [2.43, 2.57, 2.57, 2.59, 2.6, 2.61, 2.62, 2.8], "Ru": [2.78, 2.84, 2.95, 3.02]}, "next_atom_beyond_those_A": 3.15, "Voronoi_volume_A3": 13.4}, "nearest_atom_to_that_site_now_A": 2.19, "over_the_lowest_form_eV": {"r²SCAN": 0.45}}, {"form": "D", "emptiest_Ru_site_before_it_was_emptied": {"height_A": 0.19, "neighbours_A": {"Al": [2.53, 2.58, 2.59, 2.62, 2.71, 2.88, 2.92, 3.07], "Ru": [2.95, 2.98, 3.01]}, "next_atom_beyond_those_A": 3.2, "Voronoi_volume_A3": 15.6}, "nearest_atom_to_that_site_now_A": 2.45, "over_the_lowest_form_eV": {"r²SCAN": 0.68}}, {"form": "E", "emptiest_Ru_site_before_it_was_emptied": {"height_A": 1.41, "neighbours_A": {"Al": [2.46, 2.51, 2.56, 2.59, 2.61, 2.63, 2.65], "Ru": [2.62, 2.9, 2.91, 2.95, 2.98, 3.15]}, "next_atom_beyond_those_A": 3.65, "Voronoi_volume_A3": 13.4}, "nearest_atom_to_that_site_now_A": 2.31, "over_the_lowest_form_eV": {"r²SCAN": 0.81}}, {"form": "F", "emptiest_Ru_site_before_it_was_emptied": {"height_A": 3.62, "neighbours_A": {"Al": [2.54, 2.56, 2.56, 2.57, 2.58, 2.59, 2.59, 2.6], "Ru": [2.89, 2.96, 2.97, 2.99, 3.04, 3.09]}, "next_atom_beyond_those_A": 3.95, "Voronoi_volume_A3": 13.2}, "nearest_atom_to_that_site_now_A": 2.45, "over_the_lowest_form_eV": {"r²SCAN": 0.9}}, {"form": "G", "emptiest_Ru_site_before_it_was_emptied": {"height_A": 3.8, "neighbours_A": {"Al": [2.55, 2.57, 2.58, 2.58, 2.58, 2.58, 2.59, 2.6], "Ru": [2.95, 2.95, 2.95, 2.97, 3.02, 3.05]}, "next_atom_beyond_those_A": 4.03, "Voronoi_volume_A3": 13.2}, "nearest_atom_to_that_site_now_A": 2.47, "over_the_lowest_form_eV": {"r²SCAN": 0.92}}], "main_hops": [{"hop": 1, "between_forms": ["A", "E"], "atoms_that_move_A": [["Ru", 2.82]], "Ru_at_the_top": {"height_A": 0.71, "neighbours_A": {"Al": [2.32, 2.38, 2.39, 2.64], "Ru": [2.52]}, "next_atom_beyond_those_A": 3.03, "Voronoi_volume_A3": 16.2, "Bader_charge_e": -1.73}, "top_over_its_two_ends_eV": {"r²SCAN": [2.06, 1.25]}, "top_over_the_lowest_form_eV": {"r²SCAN": 2.06}}, {"hop": 2, "between_forms": ["E", "D"], "atoms_that_move_A": [["Ru", 3.11]], "Ru_at_the_top": {"height_A": 0.88, "neighbours_A": {"Al": [2.4, 2.44, 2.46, 2.8], "Ru": [2.53, 2.94]}, "next_atom_beyond_those_A": 3.28, "Voronoi_volume_A3": 18.0, "Bader_charge_e": -1.34}, "top_over_its_two_ends_eV": {"r²SCAN": [1.29, 1.43]}, "top_over_the_lowest_form_eV": {"r²SCAN": 2.1}}, {"hop": 3, "between_forms": ["A", "D"], "atoms_that_move_A": [["Ru", 2.99]], "Ru_at_the_top": {"height_A": 0.05, "neighbours_A": {"Al": [2.36, 2.38, 2.44, 2.45]}, "next_atom_beyond_those_A": 3.19, "Voronoi_volume_A3": 18.5, "Bader_charge_e": -1.66}, "top_over_its_two_ends_eV": {"r²SCAN": [2.17, 1.49]}, "top_over_the_lowest_form_eV": {"r²SCAN": 2.17}}], "lowest_route_along_[-111]": {"hops_in_a_repeat": 3, "repeat_A": {"[-111]": 1.72, "[1-45]": 6.44}, "highest_hop": 3, "migration_barrier_eV": {"r²SCAN": 2.17, "PBEsol": 2.29, "RPBE": 1.99}}, "lowest_route_along_[1-45]": {"hops_in_a_repeat": 3, "repeat_A": {"[-111]": 1.72, "[1-45]": 6.44}, "highest_hop": 3, "migration_barrier_eV": {"r²SCAN": 2.17, "PBEsol": 2.29, "RPBE": 1.99}}}], "result": {"in the perfect crystal": {"migration_barrier_eV": {"r²SCAN": 2.11, "PBEsol": 2.19, "RPBE": 1.96}}, "along [-111]": {"migration_barrier_eV": {"r²SCAN": 2.17, "PBEsol": 2.29, "RPBE": 1.99}}, "along [1-45]": {"migration_barrier_eV": {"r²SCAN": 2.17, "PBEsol": 2.29, "RPBE": 1.99}}, "segregation_energy_eV_negative_if_bound": {"r²SCAN": -1.0, "PBEsol": -1.05, "RPBE": -0.9}, "easiest_top_over_the_lowest_state_in_the_perfect_crystal_eV": {"r²SCAN": 1.17, "PBEsol": 1.24, "RPBE": 1.1}, "easiest_direction_less_the_perfect_crystal_eV": {"r²SCAN": 0.06, "PBEsol": 0.1, "RPBE": 0.03}, "agreement": "In r²SCAN and PBEsol the migration barrier is higher along the boundary. In RPBE the difference is within 0.05 eV of zero. They span 0.07 eV, or 70% of the largest.", "with_the_segregation_energy_counted": {"about": "That difference plus the segregation energy is the change in the activation energy of the flux that this defect carries, while it's dilute and in equilibrium with the perfect crystal. A strongly bound one soon fills its sites, and then gains less. Another defect may carry more.", "easiest_direction_less_the_perfect_crystal_eV": {"r²SCAN": -0.94, "PBEsol": -0.95, "RPBE": -0.87}, "agreement": "The methods agree on the sign. In r²SCAN, PBEsol and RPBE that flux has a lower activation energy along the boundary. They span 0.08 eV, or 8% of the largest."}, "log10_rates": {"about": "The common logarithm of (kT/h) exp(−E/kT), per second, with that migration barrier as E. The prefactor is assumed, and entropies and correlation are left out, so it may be off by a few powers of ten. It's for a defect that is already there.", "at_100_C": {"easiest direction": {"r²SCAN": -16.4, "PBEsol": -18.0, "RPBE": -14.0, "spread": 4.0}, "perfect crystal": {"r²SCAN": -15.6, "PBEsol": -16.7, "RPBE": -13.6, "spread": 3.1}}, "at_400_C": {"easiest direction": {"r²SCAN": -3.1, "PBEsol": -4.0, "RPBE": -1.8, "spread": 2.2}, "perfect crystal": {"r²SCAN": -2.7, "PBEsol": -3.2, "RPBE": -1.5, "spread": 1.7}}}}, "structures": {"of": "the Ru vacancy, at the boundary, relaxed in r²SCAN", "cell_A": [[8.6113, -6.4441, 0.0], [6.889, 6.4441, 0.0], [0.0, 0.0, 24.3946]], "boundary_at_z_A": 12.2, "symbols": "Al Al Al Al Al Al Al Al Al Al Al Al Ru Ru Ru Ru Ru Ru Ru Ru Ru Ru Ru Ru Al Al Al Al Al Al Al Al Al Al Al Al Al Al Al Al Al Al Al Al Al Al Al Al Al Al Al Al Al Al Al Al Al Al Al Al Al Al Al Al Al Al Al Al Al Al Al Al Al Al Al Al Al Al Al Al Al Al Al Al Al Al Al Al Al Al Al Al Al Al Al Al Al Al Al Al Al Al Ru Ru Ru Ru Ru Ru Ru Ru Ru Ru Ru Ru Ru Ru Ru Ru Ru Ru Ru Ru Ru Ru Ru Ru Ru Ru Ru Ru Ru Ru Ru Ru Ru Ru Ru Ru Ru Ru Ru Ru Ru Ru Ru Ru Ru Ru Ru Ru Ru Ru Ru Ru Ru Ru Ru Ru Ru Ru Ru Ru Ru Ru Ru Ru Ru Ru Ru Ru Ru Ru Ru Ru Ru Ru Ru Ru Ru", "lowest_form_A": [[2.59, 5.36, 1.29], [2.49, 5.55, 22.92], [6.0, 3.39, 24.08], [4.2, 0.96, 24.32], [7.76, 5.36, 1.29], [7.66, 5.55, 22.92], [11.16, 3.39, 24.08], [9.37, 0.96, 24.32], [12.93, 5.36, 1.29], [12.82, 5.55, 22.92], [16.33, 3.39, 24.08], [14.54, 0.96, 24.32], [5.15, 5.4, 1.2], [5.05, 5.54, 22.98], [3.42, 3.36, 24.21], [1.65, 1.0, 24.38], [10.31, 5.4, 1.2], [10.21, 5.54, 22.98], [8.59, 3.36, 24.21], [6.82, 1.0, 24.38], [15.48, 5.4, 1.2], [15.38, 5.54, 22.98], [13.75, 3.36, 24.21], [11.98, 1.0, 24.38], [2.76, 1.32, 2.19], [4.23, 3.6, 2.77], [6.05, 5.91, 3.64], [0.93, 1.78, 4.5], [2.57, 4.07, 5.2], [4.33, 6.38, 6.03], [4.37, 2.26, 6.9], [6.02, 4.54, 7.58], [0.87, 0.39, 8.4], [2.71, 2.74, 9.28], [4.28, 5.01, 10.04], [4.35, 0.94, 10.73], [0.86, 3.1, 12.0], [2.64, 5.53, 12.12], [4.32, 1.03, 13.49], [4.23, 5.12, 14.21], [2.67, 2.83, 14.93], [0.83, 0.51, 15.82], [5.97, 4.66, 16.66], [4.32, 2.39, 17.34], [2.55, 0.07, 18.2], [2.52, 4.21, 19.01], [0.86, 1.92, 19.75], [5.99, 6.07, 20.59], [4.18, 3.74, 21.44], [2.63, 1.49, 22.09], [7.92, 1.31, 2.19], [9.4, 3.6, 2.77], [11.21, 5.91, 3.64], [6.1, 1.78, 4.5], [7.73, 4.07, 5.18], [9.49, 6.38, 6.02], [9.53, 2.25, 6.88], [11.19, 4.54, 7.57], [6.04, 0.4, 8.41], [7.88, 2.73, 9.26], [9.4, 4.99, 9.91], [9.52, 0.94, 10.73], [5.98, 3.28, 12.09], [7.8, 5.52, 12.12], [9.49, 1.05, 13.49], [9.33, 5.11, 14.35], [7.84, 2.82, 14.96], [6.0, 0.52, 15.82], [11.13, 4.66, 16.68], [9.48, 2.38, 17.35], [7.72, 0.07, 18.2], [7.68, 4.2, 19.04], [6.02, 1.92, 19.76], [11.16, 6.08, 20.59], [9.35, 3.74, 21.44], [7.79, 1.48, 22.09], [13.09, 1.31, 2.19], [14.57, 3.6, 2.77], [16.38, 5.91, 3.64], [11.26, 1.78, 4.5], [12.9, 4.07, 5.18], [14.66, 6.38, 6.02], [14.7, 2.25, 6.88], [16.37, 4.54, 7.58], [11.21, 0.39, 8.42], [13.04, 2.73, 9.25], [14.57, 4.99, 9.91], [14.69, 0.9, 10.71], [11.19, 3.11, 12.0], [12.98, 5.49, 12.12], [14.64, 0.98, 13.5], [14.5, 5.1, 14.36], [13.0, 2.82, 14.97], [11.18, 0.52, 15.8], [16.31, 4.65, 16.66], [14.65, 2.37, 17.34], [12.89, 0.06, 18.19], [12.85, 4.21, 19.04], [11.18, 1.92, 19.76], [16.33, 6.08, 20.58], [14.52, 3.74, 21.44], [12.96, 1.48, 22.09], [5.31, 1.32, 2.08], [1.65, 3.57, 2.72], [3.45, 5.91, 3.63], [3.5, 1.8, 4.48], [5.16, 4.07, 5.2], [1.75, 6.38, 6.03], [1.78, 2.25, 6.87], [3.46, 4.54, 7.63], [3.47, 0.41, 8.42], [5.28, 2.76, 9.37], [1.69, 4.97, 9.99], [1.78, 0.96, 10.8], [3.42, 3.11, 12.09], [1.73, 1.03, 13.41], [1.64, 5.08, 14.25], [5.24, 2.87, 14.85], [3.43, 0.53, 15.81], [3.41, 4.66, 16.59], [1.72, 2.37, 17.35], [5.14, 0.08, 18.2], [5.11, 4.21, 19.03], [3.43, 1.93, 19.76], [3.4, 6.06, 20.58], [1.61, 3.75, 21.46], [5.19, 1.5, 22.17], [10.48, 1.32, 2.08], [6.81, 3.57, 2.72], [8.62, 5.91, 3.63], [8.67, 1.79, 4.47], [10.33, 4.08, 5.19], [6.91, 6.38, 6.02], [6.93, 2.25, 6.87], [8.62, 4.54, 7.59], [8.63, 0.4, 8.42], [10.43, 2.73, 9.31], [6.85, 4.97, 10.0], [6.95, 1.0, 10.83], [8.58, 3.13, 12.07], [10.36, 5.51, 12.15], [6.92, 1.05, 13.39], [6.8, 5.05, 14.23], [10.41, 2.86, 14.9], [8.6, 0.52, 15.81], [8.56, 4.65, 16.64], [6.88, 2.37, 17.36], [10.31, 0.07, 18.19], [10.28, 4.21, 19.04], [8.6, 1.93, 19.76], [8.57, 6.06, 20.59], [6.78, 3.75, 21.46], [10.36, 1.5, 22.17], [15.64, 1.32, 2.08], [11.98, 3.57, 2.72], [13.78, 5.91, 3.63], [13.84, 1.79, 4.47], [15.5, 4.07, 5.19], [12.08, 6.39, 6.03], [12.1, 2.24, 6.86], [13.78, 4.54, 7.59], [13.8, 0.39, 8.43], [15.61, 2.73, 9.3], [12.0, 4.97, 9.98], [12.13, 0.96, 10.8], [13.79, 3.05, 12.06], [15.51, 5.5, 12.15], [12.09, 1.04, 13.39], [11.94, 5.08, 14.28], [15.57, 2.84, 14.89], [13.76, 0.51, 15.79], [13.73, 4.65, 16.65], [12.05, 2.37, 17.37], [15.47, 0.07, 18.2], [15.45, 4.21, 19.03], [13.77, 1.93, 19.76], [13.73, 6.06, 20.59], [11.94, 3.75, 21.46], [15.52, 1.5, 22.17]], "top_of_the_easiest_route_A": [[2.59, 5.36, 1.29], [2.49, 5.55, 22.92], [6.0, 3.39, 24.08], [4.2, 0.96, 24.32], [7.76, 5.36, 1.29], [7.66, 5.55, 22.92], [11.16, 3.39, 24.08], [9.37, 0.96, 24.32], [12.93, 5.36, 1.29], [12.82, 5.55, 22.92], [16.33, 3.39, 24.08], [14.54, 0.96, 24.32], [5.15, 5.4, 1.2], [5.05, 5.54, 22.98], [3.42, 3.36, 24.21], [1.65, 1.0, 24.38], [10.31, 5.4, 1.2], [10.21, 5.54, 22.98], [8.59, 3.36, 24.21], [6.82, 1.0, 24.38], [15.48, 5.4, 1.2], [15.38, 5.54, 22.98], [13.75, 3.36, 24.21], [11.98, 1.0, 24.38], [2.77, 1.3, 2.19], [4.25, 3.59, 2.76], [6.06, 5.89, 3.63], [0.95, 1.76, 4.48], [2.59, 4.04, 5.15], [4.35, 6.35, 5.99], [4.4, 2.21, 6.86], [6.06, 4.51, 7.55], [0.92, 0.35, 8.4], [2.72, 2.68, 9.21], [4.33, 5.05, 9.81], [4.44, 0.83, 10.66], [0.98, 3.12, 11.84], [2.39, 5.64, 12.18], [4.26, 1.15, 13.46], [4.17, 5.25, 14.4], [2.64, 2.87, 14.99], [0.8, 0.54, 15.83], [5.95, 4.7, 16.7], [4.3, 2.4, 17.35], [2.54, 0.09, 18.2], [2.5, 4.23, 19.05], [0.84, 1.94, 19.76], [5.98, 6.09, 20.6], [4.17, 3.74, 21.45], [2.62, 1.5, 22.09], [7.93, 1.3, 2.18], [9.41, 3.59, 2.76], [11.23, 5.88, 3.63], [6.11, 1.76, 4.49], [7.76, 4.04, 5.17], [9.51, 6.34, 6.02], [9.56, 2.23, 6.86], [11.21, 4.5, 7.57], [6.08, 0.36, 8.39], [7.89, 2.66, 9.25], [9.47, 4.92, 9.91], [9.55, 0.87, 10.7], [6.28, 2.97, 11.86], [7.78, 5.42, 12.14], [9.41, 1.05, 13.51], [9.27, 5.11, 14.36], [7.81, 2.82, 14.98], [5.98, 0.57, 15.85], [11.09, 4.69, 16.7], [9.47, 2.42, 17.36], [7.7, 0.09, 18.22], [7.67, 4.23, 19.05], [6.0, 1.93, 19.76], [11.15, 6.1, 20.6], [9.34, 3.74, 21.45], [7.79, 1.5, 22.1], [13.1, 1.3, 2.18], [14.58, 3.59, 2.76], [16.4, 5.89, 3.63], [11.28, 1.76, 4.48], [12.92, 4.04, 5.15], [14.68, 6.34, 6.0], [14.74, 2.23, 6.84], [16.39, 4.49, 7.58], [11.26, 0.36, 8.39], [13.06, 2.66, 9.26], [14.66, 4.92, 9.87], [14.72, 0.84, 10.69], [11.3, 3.09, 11.85], [12.94, 5.44, 12.15], [14.56, 0.96, 13.49], [14.48, 5.16, 14.41], [12.98, 2.87, 14.96], [11.17, 0.58, 15.87], [16.27, 4.67, 16.7], [14.65, 2.42, 17.36], [12.87, 0.1, 18.22], [12.83, 4.24, 19.06], [11.17, 1.94, 19.77], [16.31, 6.09, 20.6], [14.51, 3.75, 21.45], [12.96, 1.5, 22.1], [5.32, 1.3, 2.08], [1.66, 3.56, 2.7], [3.47, 5.89, 3.61], [3.52, 1.77, 4.46], [5.19, 4.04, 5.17], [1.76, 6.35, 6.01], [1.8, 2.21, 6.83], [3.48, 4.5, 7.54], [3.49, 0.36, 8.4], [5.29, 2.72, 9.3], [1.8, 4.93, 9.98], [1.82, 0.88, 10.84], [4.38, 4.34, 12.15], [1.65, 1.03, 13.38], [1.62, 5.16, 14.36], [5.23, 2.92, 14.88], [3.4, 0.56, 15.79], [3.38, 4.69, 16.67], [1.7, 2.39, 17.37], [5.11, 0.1, 18.21], [5.09, 4.23, 19.05], [3.42, 1.95, 19.77], [3.39, 6.08, 20.6], [1.6, 3.76, 21.47], [5.19, 1.51, 22.18], [10.48, 1.31, 2.08], [6.83, 3.55, 2.71], [8.63, 5.89, 3.62], [8.69, 1.77, 4.46], [10.35, 4.05, 5.18], [6.94, 6.35, 6.0], [6.96, 2.21, 6.85], [8.63, 4.49, 7.6], [8.68, 0.36, 8.38], [10.46, 2.67, 9.28], [6.87, 4.91, 10.0], [7.02, 0.83, 10.78], [8.74, 3.08, 12.02], [10.37, 5.52, 12.19], [6.87, 1.01, 13.43], [6.71, 5.06, 14.25], [10.4, 2.89, 14.89], [8.59, 0.55, 15.85], [8.52, 4.68, 16.64], [6.87, 2.4, 17.39], [10.28, 0.1, 18.22], [10.26, 4.23, 19.06], [8.58, 1.95, 19.77], [8.56, 6.07, 20.59], [6.77, 3.76, 21.47], [10.36, 1.5, 22.18], [15.65, 1.3, 2.07], [11.99, 3.56, 2.7], [13.8, 5.89, 3.62], [13.86, 1.77, 4.45], [15.52, 4.05, 5.17], [12.1, 6.35, 6.01], [12.14, 2.22, 6.84], [13.8, 4.49, 7.57], [13.85, 0.39, 8.36], [15.64, 2.66, 9.28], [12.08, 4.91, 9.96], [12.17, 0.86, 10.8], [13.87, 3.0, 11.98], [15.43, 5.41, 12.18], [12.03, 1.08, 13.42], [11.88, 5.16, 14.32], [15.57, 2.88, 14.83], [13.75, 0.58, 15.84], [13.69, 4.68, 16.67], [12.04, 2.41, 17.39], [15.45, 0.1, 18.22], [15.43, 4.23, 19.05], [13.75, 1.95, 19.77], [13.72, 6.08, 20.6], [11.94, 3.76, 21.48], [15.52, 1.51, 22.18]]}, "run_times": ["search for forms and paths on the learned potential PET-MAD (179 atoms): 6,801 s on 16 vCPUs (AMD EPYC).", "r²SCAN relaxations of forms, paths and saddles in the DFT code, 15 runs (127 to 179 atoms): 159 to 1,109 s each on 8 vCPUs (AMD EPYC, Intel Xeon).", "search for forms and paths on the learned potential PET-MAD, 6 runs (127 to 179 atoms): 3 to 650 s each on 8 vCPUs (AMD EPYC, Intel Xeon).", "r²SCAN single point, with a search for lower electronic states, in the DFT code, 20 runs (127 to 179 atoms): 28 to 48 s each on one H200.", "PBEsol stresses of the perfect crystal, for its lattice, in the DFT code (2 atoms): 5 s on 16 vCPUs (AMD EPYC).", "PBEsol single point, with a search for lower electronic states, in the DFT code, 5 runs (127 to 179 atoms): 17 to 21 s each on one H200.", "RPBE stresses of the perfect crystal, for its lattice, in the DFT code (2 atoms): 5 s on 16 vCPUs (AMD EPYC).", "RPBE single point, with a search for lower electronic states, in the DFT code, 5 runs (127 to 179 atoms): 17 to 22 s each on one H200.", "r²SCAN single point, with a search for lower electronic states, in the DFT code (180 atoms): 736 s on 16 vCPUs (AMD EPYC).", "PBEsol single point, with a search for lower electronic states, in the DFT code (180 atoms): 395 s on 16 vCPUs (Intel Xeon).", "RPBE single point, with a search for lower electronic states, in the DFT code (180 atoms): 368 s on 16 vCPUs (AMD EPYC)."]}